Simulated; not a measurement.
{"series": "The 180° wall on (110), a twin that exchanges a and b, by the operation (b,−a,−c), moving so that each oxygen stays within its own tetrahedron of cations, in crystals of the fluorite family on their own lattices", "what_changes": "the crystal", "about": "These values are gathered from the members' own records, and the series may have further members that aren't given here. A pair of members is compared in the methods that have both. The methods disagree on it if two put it in opposite orders, each by more than any stated margin, and it's otherwise too close to tell if one is within that margin. Signs are counted likewise. A percentage is null where the mean size is within the margin. Agreement between methods doesn't show that they're right.", "quantities": [{"quantity": "the wall's energy, in mJ/m²", "methods_and_checks": ["Plane-wave PAW DFT at 0 K in the DFT code. r²SCAN+rVV10, r²SCAN and PBEsol each have their own structures, and the LDA and HSE06 are single points on the first's, scaled to their own lattices. No directly measured wall energy was found to check these against."], "members": [{"member": "HfO₂", "note": "In r²SCAN+rVV10: The cell's two walls aren't alike, so the energy rests on their mean, while the step is one's. In r²SCAN: The cell's two walls aren't alike, so the energy rests on their mean, while the step is one's. In PBEsol: The cell's two walls aren't alike, so the energy rests on their mean, while the step is one's.", "r²SCAN+rVV10": 572.3, "r²SCAN": 539.4, "PBEsol": 523.5, "LDA": 569.5, "HSE06": 516.0}, {"member": "Hf₀.₅Zr₀.₅O₂ (ordered, in planes that alternate along c)", "note": "In r²SCAN+rVV10: The cell's two walls aren't alike, so the energy rests on their mean, while the step is one's. In r²SCAN: The cell's two walls aren't alike, so the energy rests on their mean, while the step is one's. In PBEsol: The cell's two walls aren't alike, so the energy rests on their mean, while the step is one's.", "r²SCAN+rVV10": 539.8, "r²SCAN": 509.1, "PBEsol": 498.5, "LDA": 538.0, "HSE06": 495.0}, {"member": "Hf₀.₇₅Zr₀.₂₅O₂ (ordered, with one Zr in each 12-atom cell)", "note": "In r²SCAN+rVV10: The cell's two walls aren't alike, so the energy rests on their mean, while the step is one's. In r²SCAN: The cell's two walls aren't alike, so the energy rests on their mean, while the step is one's. In PBEsol: The cell's two walls aren't alike, so the energy rests on their mean, while the step is one's.", "r²SCAN+rVV10": 558.9, "r²SCAN": 528.2, "PBEsol": 513.8, "LDA": 557.5, "HSE06": 504.8}, {"member": "ZrO₂", "note": "In r²SCAN+rVV10: The cell's two walls aren't alike, so the energy rests on their mean, while the step is one's. In r²SCAN: The cell's two walls aren't alike, so the energy rests on their mean, while the step is one's. In PBEsol: The cell's two walls aren't alike, so the energy rests on their mean, while the step is one's.", "r²SCAN+rVV10": 511.5, "r²SCAN": 485.0, "PBEsol": 476.9, "LDA": 511.9, "HSE06": 470.8}, {"member": "Zr₀.₇₅Hf₀.₂₅O₂ (ordered, with one Hf in each 12-atom cell)", "note": "In r²SCAN+rVV10: The cell's two walls aren't alike, so the energy rests on their mean, while the step is one's. In r²SCAN: The cell's two walls aren't alike, so the energy rests on their mean, while the step is one's. In PBEsol: The cell's two walls aren't alike, so the energy rests on their mean, while the step is one's.", "r²SCAN+rVV10": 526.1, "r²SCAN": 497.6, "PBEsol": 488.3, "LDA": 525.5, "HSE06": 483.3}], "agreement": {"margin": 2.0, "all methods": {"on_each_member's_sign": {"agree": 5, "disagree": 0}, "on_each_pair's_order": {"agree": 10, "disagree": 0}}, "r²SCAN against r²SCAN+rVV10": {"on_each_member's_sign": {"agree": 5, "disagree": 0}, "on_each_pair's_order": {"agree": 10, "disagree": 0}, "mean_difference": -29.9, "mean_absolute_difference_as_percent_of_the_mean_size": 5.5, "mean_absolute_difference_in_changes_between_members_as_percent_of_their_mean_size": 9.7}, "PBEsol against r²SCAN+rVV10": {"on_each_member's_sign": {"agree": 5, "disagree": 0}, "on_each_pair's_order": {"agree": 10, "disagree": 0}, "mean_difference": -41.5, "mean_absolute_difference_as_percent_of_the_mean_size": 7.7, "mean_absolute_difference_in_changes_between_members_as_percent_of_their_mean_size": 23.1}, "LDA against r²SCAN+rVV10": {"on_each_member's_sign": {"agree": 5, "disagree": 0}, "on_each_pair's_order": {"agree": 10, "disagree": 0}, "mean_difference": -1.24, "mean_absolute_difference_as_percent_of_the_mean_size": 0.3, "mean_absolute_difference_in_changes_between_members_as_percent_of_their_mean_size": 4.9}, "HSE06 against r²SCAN+rVV10": {"on_each_member's_sign": {"agree": 5, "disagree": 0}, "on_each_pair's_order": {"agree": 10, "disagree": 0}, "mean_difference": -47.7, "mean_absolute_difference_as_percent_of_the_mean_size": 8.8, "mean_absolute_difference_in_changes_between_members_as_percent_of_their_mean_size": 27.5}}}, {"quantity": "the barrier to one step of the whole wall, in mJ/m²", "methods_and_checks": ["Plane-wave PAW DFT at 0 K in the DFT code. r²SCAN+rVV10, r²SCAN and PBEsol each have their own structures, and the LDA and HSE06 are single points on the first's, scaled to their own lattices. These barriers are for a periodic cell, and none has been checked against a measurement. In AlN eight defects' effects on one changed by 100% of their mean size, on average, in a cell of twice the area."], "members": [{"member": "HfO₂", "note": "In r²SCAN+rVV10: The cell's two walls aren't alike, so the energy rests on their mean, while the step is one's. In r²SCAN: The cell's two walls aren't alike, so the energy rests on their mean, while the step is one's. In PBEsol: The cell's two walls aren't alike, so the energy rests on their mean, while the step is one's.", "r²SCAN+rVV10": 132.1, "r²SCAN": 130.3, "PBEsol": 126.3, "LDA": 125.6, "HSE06": 118.9}, {"member": "Hf₀.₅Zr₀.₅O₂ (ordered, in planes that alternate along c)", "note": "In r²SCAN+rVV10: The cell's two walls aren't alike, so the energy rests on their mean, while the step is one's. In r²SCAN: The cell's two walls aren't alike, so the energy rests on their mean, while the step is one's. In PBEsol: The cell's two walls aren't alike, so the energy rests on their mean, while the step is one's.", "r²SCAN+rVV10": 92.3, "r²SCAN": 96.7, "PBEsol": 91.0, "LDA": 74.6, "HSE06": 95.8}, {"member": "Hf₀.₇₅Zr₀.₂₅O₂ (ordered, with one Zr in each 12-atom cell)", "note": "In r²SCAN+rVV10: The cell's two walls aren't alike, so the energy rests on their mean, while the step is one's. In r²SCAN: The cell's two walls aren't alike, so the energy rests on their mean, while the step is one's. In PBEsol: The cell's two walls aren't alike, so the energy rests on their mean, while the step is one's.", "r²SCAN+rVV10": 101.5, "r²SCAN": 100.3, "PBEsol": 96.7, "LDA": 93.5, "HSE06": 93.3}, {"member": "ZrO₂", "note": "In r²SCAN+rVV10: The cell's two walls aren't alike, so the energy rests on their mean, while the step is one's. In r²SCAN: The cell's two walls aren't alike, so the energy rests on their mean, while the step is one's. In PBEsol: The cell's two walls aren't alike, so the energy rests on their mean, while the step is one's. In r²SCAN: The band didn't converge, so no barrier that rests on it is given.", "r²SCAN+rVV10": 43.4, "PBEsol": 42.7, "LDA": 19.6, "HSE06": 48.3}, {"member": "Zr₀.₇₅Hf₀.₂₅O₂ (ordered, with one Hf in each 12-atom cell)", "note": "In r²SCAN+rVV10: The cell's two walls aren't alike, so the energy rests on their mean, while the step is one's. In r²SCAN: The cell's two walls aren't alike, so the energy rests on their mean, while the step is one's. In PBEsol: The cell's two walls aren't alike, so the energy rests on their mean, while the step is one's.", "r²SCAN+rVV10": 59.3, "r²SCAN": 62.8, "PBEsol": 60.9, "LDA": 42.6, "HSE06": 66.2}], "agreement": {"margin": 2.0, "all methods": {"on_each_member's_sign": {"agree": 5, "disagree": 0}, "on_each_pair's_order": {"agree": 9, "disagree": 1}}, "PBEsol against r²SCAN+rVV10": {"on_each_member's_sign": {"agree": 5, "disagree": 0}, "on_each_pair's_order": {"agree": 10, "disagree": 0}, "mean_difference": -2.2, "mean_absolute_difference_as_percent_of_the_mean_size": 3.3, "mean_absolute_difference_in_changes_between_members_as_percent_of_their_mean_size": 8.6}, "LDA against r²SCAN+rVV10": {"on_each_member's_sign": {"agree": 5, "disagree": 0}, "on_each_pair's_order": {"agree": 10, "disagree": 0}, "mean_difference": -14.5, "mean_absolute_difference_as_percent_of_the_mean_size": 17.0, "mean_absolute_difference_in_changes_between_members_as_percent_of_their_mean_size": 20.2}, "HSE06 against r²SCAN+rVV10": {"on_each_member's_sign": {"agree": 5, "disagree": 0}, "on_each_pair's_order": {"agree": 9, "disagree": 1}, "mean_difference": -1.22, "mean_absolute_difference_as_percent_of_the_mean_size": 8.6, "mean_absolute_difference_in_changes_between_members_as_percent_of_their_mean_size": 24.3}, "r²SCAN against r²SCAN+rVV10": {"on_each_member's_sign": {"agree": 4, "disagree": 0}, "on_each_pair's_order": {"agree": 6, "disagree": 0}, "mean_difference": 1.23, "mean_absolute_difference_as_percent_of_the_mean_size": 2.8, "mean_absolute_difference_in_changes_between_members_as_percent_of_their_mean_size": 10.2}}}]}